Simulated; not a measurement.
{"material": "Pnma YF₃(010) on I-42d ZnGeP₂(110)", "family": "junctions of semiconductors and insulators", "design": {"substrate": "ZnGeP2", "film": "YF3", "fit": 1}, "method": "One abrupt interface between two stoichiometric slabs in vacuum, at 0 K, with the film strained to the substrate. Indices are on the axes of each space group's standard setting. Each crystal was relaxed beforehand in r²SCAN+rVV10 in VASP. The learned potential PET-MAD ranked its faces and endings, and with D3 chose the arrangement, and but for magnetic metals and some other magnets set the film's thinning and inner displacements and each slab's far face, which DFT holds as they are. r²SCAN+rVV10 in our DFT code (PAW, 480 eV, dipole correction) relaxed up to 6 Å on each side of the interface, and the same atoms of each slab alone, for up to three pairs of endings. The values are those of the pair with the highest work of separation less the cost of its two cuts, which is the potential's less what the bare slabs gain in DFT. Band edges are those of the unstrained bulk crystals in HSE06, plus any spin–orbit shift from r²SCAN in VASP, lined up by the atoms' potentials in each slab's middle, and followed to the interface along any field there.", "check_against_measurements": {"summary": "The valence offsets were compared with published measurements on 103 pairs, whatever face was measured, and the conduction offsets on 40, many of them derived from measured gaps. They were 0.91 and 0.93 eV off (root mean square). Half of the valence offsets were within 0.38 eV, but 19 missed by over 1 eV, and the worst by 3.9 eV. Sorted afterwards, those with a face that is said to be made neutral by a partly filled plane, or with a warning of a field, did no better than predicting no change, and those with a gap of over 6 eV were about 1.2 eV off. The work and the dipole are unchecked. About a fifth of the library was added after this comparison: most of its magnets, ordered alloys and semimetals, every crystal of over 24 atoms, and those with Pr, Nd or a noble gas.", "properties": {"valence offset": {"bar": "missed, with a mean error in a change of 0.92 eV, against a bar of 0.35 and 1.76 for predicting no change", "least_change_taken_as_resolved": "0.95 eV"}, "conduction offset": {"bar": "missed, with a mean error in a change of 0.70 eV, against a bar of 0.35 and 1.42 for predicting no change", "least_change_taken_as_resolved": "0.95 eV"}}}, "known_limit": "Our DFT code often warns that a k-mesh, which is shifted off Γ, lacks the crystal's symmetry. For 107 bulk crystals with that warning, the HSE06 gaps were within 0.1 eV of VASP's. Its effect on the slabs is untested.", "warnings": ["Nothing tests how far the two crystals would react in time, or whether this interface could be grown. Other faces, endings or oxygen contents can give very different values."], "substrate": {"formula": "ZnGeP2", "space_group": "I-42d", "lattice_lengths_A": [5.432, 5.432, 10.681], "face": "(110)", "cells_in_the_ending": 1, "outer_planes_before_relaxing": "ZnGeP₂, ZnGeP₂ at 1.9 Å", "on_the_relaxed_bare_face": "each element's outermost atom lies at a depth of 0.0 Å for P, 0.7 Å for Zn and 0.7 Å for Ge", "hse06_gap_eV": 1.87, "r2scan_rvv10_gap_without_spin_orbit_coupling_eV": 1.39, "spin_orbit_coupling_included": true, "bare_ionisation_energy_eV": 5.7, "bare_electron_affinity_eV": 3.83}, "film": {"formula": "YF3", "space_group": "Pnma", "lattice_lengths_A": [6.37, 6.835, 4.34], "face": "(010)", "cells_in_the_ending": 1, "outer_planes_before_relaxing": "F₂, Y₂F₂ at 1.3 Å, F₂ at 2.6 Å", "on_the_relaxed_bare_face": "each element's outermost atom lies at a depth of 0.0 Å for F and 1.3 Å for Y", "note": "The lattice lengths are the unstrained crystal's, and the bare levels the strained film's.", "hse06_gap_eV": 10.31, "r2scan_rvv10_gap_without_spin_orbit_coupling_eV": 8.72, "spin_orbit_coupling_included": true, "bare_ionisation_energy_eV": 10.85, "bare_electron_affinity_eV": 0.53}, "fit": "3 cells of YF₃(010) on 2 of ZnGeP₂(110), with [101] along [1-10], in 82.1 Å² and 240 atoms; the film is strained by +1.2% and −2.3% in the plane and +0.7% along its normal", "values": {"valence_offset_eV": -5.0, "conduction_offset_eV": 3.45, "work_of_separation_J_per_m2": 0.22, "shortest_distance_across_A": 2.86, "interface_dipole_eV": 0.15, "alignment": "straddling (type I), with the lower conduction edge in ZnGeP₂ and the higher valence edge in ZnGeP₂"}, "standard_errors": {}, "definitions": {"valence_offset_eV": "The film's valence edge less the substrate's.", "conduction_offset_eV": "The film's conduction edge less the substrate's.", "work_of_separation_J_per_m2": "The energy to part the interface into two relaxed slabs, with the film still strained.", "shortest_distance_across_A": "The shortest distance between an atom of the substrate and one of the film.", "interface_dipole_eV": "How far joining raises the film's levels against the substrate's, from where a common vacuum level puts them."}, "search": ["the learned potential PET-MAD, with D3's dispersion, relaxed 32 placings, and has a work of separation of 0.23 J/m² for this one", "ZnGeP₂ ends, before relaxing and in one cell of its face, in ZnGeP₂, ZnGeP₂ at 1.9 Å", "YF₃ ends, before relaxing and in one cell of its face, in F₂, Y₂F₂ at 1.3 Å, F₂ at 2.6 Å"], "other_endings": [], "bonding": "shortest distance across 2.86 Å (F–P, the film's atom first); contacts within 1.17 times their covalent radii and 0.7 Å of both atoms' shortest: none", "structure": {"cell_A": [[4.486, 6.237, 0.0], [-8.672, 6.237, 0.0], [0.0, 0.0, 57.6]], "symbols": "P Zn Ge P P Zn Ge P P Zn Ge P P Zn Ge P P Zn Ge P P Zn Ge P P Zn Ge P P Zn Ge P P Zn Ge P P Zn Ge P P Zn Ge P P Zn Ge P P Zn Ge P P Zn Ge P P Zn Ge P P Zn Ge P P Zn Ge P P Zn Ge P P Zn Ge P P Zn Ge P P Zn Ge P P Zn Ge P P Zn Ge P P Zn Ge P F F Y Y F F F F F F Y Y F F F F F F Y Y F F F F F F Y Y F F F F F F Y Y F F F F F F Y Y F F F F F F Y Y F F F F F F Y Y F F F F F F Y Y F F F F F F Y Y F F F F F F Y Y F F F F F F Y Y F F F F F F Y Y F F F F F F Y Y F F F F F F Y Y F F F F F F Y Y F F F F F F Y Y F F F F F F Y Y F F F F", "substrate_atoms": 96, "positions_from_the_learned_potential_A": [[-5.49, 8.64, 6.86], [-1.38, 3.27, 7.57], [-5.65, 6.55, 7.59], [-1.11, 5.59, 7.1], [2.27, 5.44, 9.09], [-6.38, 9.32, 9.0], [4.45, 6.24, 9.09], [0.05, 2.34, 9.15], [-1.04, 5.46, 11.02], [-5.4, 6.23, 11.05], [-1.04, 3.13, 11.04], [-5.34, 8.59, 11.03], [0.05, 2.35, 12.94], [0.0, 0.0, 12.96], [-6.43, 9.36, 12.96], [2.27, 5.44, 12.97], [-5.35, 8.56, 14.86], [-1.05, 3.12, 14.88], [-5.38, 6.24, 14.88], [-1.0, 5.47, 14.89], [2.29, 5.47, 16.78], [-6.43, 9.36, 16.8], [0.0, 0.0, 16.8], [0.03, 2.33, 16.81], [-1.02, 5.44, 18.7], [-5.38, 6.24, 18.72], [-1.05, 3.12, 18.72], [-5.34, 8.59, 18.74], [0.05, 2.35, 20.62], [0.0, 0.0, 20.64], [-6.43, 9.36, 20.64], [2.27, 5.44, 20.66], [-5.35, 8.56, 22.54], [-1.05, 3.12, 22.56], [-5.38, 6.24, 22.56], [-1.0, 5.47, 22.58], [2.31, 5.47, 24.46], [-6.42, 9.34, 24.49], [-8.65, 6.25, 24.48], [0.02, 2.34, 24.48], [-1.01, 5.45, 26.34], [1.21, 6.19, 26.43], [-1.08, 3.12, 26.4], [-5.35, 8.57, 26.46], [-0.1, 2.46, 28.39], [4.11, 6.38, 27.96], [1.93, 3.43, 27.93], [2.04, 5.54, 28.55], [1.09, 8.64, 6.86], [-3.47, 9.51, 7.57], [0.93, 6.55, 7.59], [-7.69, 5.59, 7.1], [-4.31, 5.44, 9.09], [0.19, 9.32, 9.0], [-2.12, 6.24, 9.09], [-2.05, 8.58, 9.15], [-3.13, 11.7, 11.02], [1.18, 6.23, 11.05], [-3.14, 9.37, 11.04], [-3.25, 2.36, 11.03], [-2.05, 8.59, 12.94], [-2.09, 6.24, 12.96], [0.15, 9.36, 12.96], [-4.31, 5.44, 12.97], [1.22, 8.56, 14.86], [-3.14, 9.36, 14.88], [1.2, 6.24, 14.88], [-7.58, 5.47, 14.89], [-4.29, 5.47, 16.78], [0.15, 9.36, 16.8], [-2.09, 6.24, 16.8], [-2.06, 8.56, 16.81], [-3.11, 11.68, 18.7], [1.2, 6.24, 18.72], [-3.14, 9.36, 18.72], [-3.24, 2.35, 18.74], [-2.05, 8.59, 20.62], [-2.09, 6.24, 20.64], [0.15, 9.36, 20.64], [-4.31, 5.44, 20.66], [1.22, 8.56, 22.54], [-3.14, 9.36, 22.56], [1.2, 6.24, 22.56], [-7.58, 5.47, 22.58], [-4.32, 5.49, 24.51], [0.12, 9.37, 24.46], [-2.11, 6.25, 24.46], [-2.1, 8.58, 24.5], [-7.58, 5.47, 26.4], [-5.33, 6.21, 26.59], [-3.16, 9.38, 26.45], [1.22, 8.56, 26.41], [-2.1, 8.72, 28.43], [-2.34, 6.41, 27.98], [-4.53, 3.42, 27.98], [-4.34, 5.51, 28.67], [0.45, 1.35, 50.72], [1.66, 7.46, 50.74], [1.29, 3.0, 49.45], [3.33, 6.73, 49.46], [-3.82, 11.33, 49.52], [1.53, 5.26, 49.5], [1.71, 7.54, 48.13], [0.48, 1.35, 48.13], [-6.49, 5.82, 47.3], [3.4, 5.82, 47.3], [2.63, 4.09, 45.99], [-8.13, 6.72, 45.99], [-1.0, 2.12, 45.98], [-6.28, 8.05, 45.98], [3.37, 5.84, 44.7], [-6.49, 5.8, 44.7], [0.5, 1.31, 43.83], [1.69, 7.58, 43.83], [1.24, 3.06, 42.54], [3.33, 6.66, 42.54], [-3.8, 11.26, 42.54], [1.48, 5.34, 42.54], [1.69, 7.58, 41.26], [0.51, 1.31, 41.26], [-6.49, 5.8, 40.39], [3.37, 5.84, 40.39], [2.63, 4.08, 39.1], [-8.13, 6.72, 39.1], [-1.0, 2.13, 39.1], [-6.28, 8.04, 39.1], [3.37, 5.84, 37.81], [-6.49, 5.8, 37.82], [0.5, 1.31, 36.95], [1.69, 7.58, 36.94], [1.24, 3.05, 35.68], [3.32, 6.66, 35.68], [-3.8, 11.27, 35.66], [1.47, 5.34, 35.66], [1.68, 7.56, 34.35], [0.49, 1.32, 34.38], [-6.49, 5.84, 33.5], [3.38, 5.81, 33.55], [2.6, 4.16, 32.24], [-8.12, 6.69, 32.27], [-0.98, 2.08, 32.17], [-6.31, 8.14, 32.17], [3.47, 5.84, 30.99], [-6.57, 5.97, 30.91], [-0.94, 5.51, 50.72], [-4.22, 5.38, 50.74], [-0.11, 7.15, 49.45], [-2.55, 4.65, 49.46], [-1.02, 3.01, 49.52], [-4.35, 3.18, 49.5], [-4.17, 5.46, 48.13], [-0.91, 5.51, 48.13], [0.79, 3.74, 47.3], [-2.48, 3.74, 47.3], [1.23, 8.25, 45.99], [-0.85, 4.64, 45.99], [-2.4, 6.28, 45.98], [1.0, 5.97, 45.98], [-2.51, 3.76, 44.7], [0.79, 3.72, 44.7], [-0.89, 5.47, 43.83], [-4.19, 5.5, 43.83], [-0.16, 7.22, 42.54], [-2.55, 4.58, 42.54], [-1.01, 2.94, 42.54], [-4.4, 3.26, 42.54], [-4.19, 5.5, 41.26], [-0.89, 5.47, 41.26], [0.78, 3.72, 40.39], [-2.51, 3.76, 40.39], [1.24, 8.24, 39.1], [-0.85, 4.64, 39.1], [-2.39, 6.28, 39.1], [1.0, 5.97, 39.1], [-2.51, 3.76, 37.81], [0.79, 3.72, 37.82], [-0.89, 5.47, 36.95], [-4.19, 5.5, 36.94], [-0.16, 7.21, 35.66], [-2.56, 4.59, 35.66], [-1.01, 2.95, 35.65], [-4.4, 3.25, 35.65], [-4.19, 5.46, 34.32], [-0.94, 5.48, 34.33], [0.77, 3.77, 33.54], [-2.52, 3.72, 33.5], [1.19, 8.28, 32.2], [-0.86, 4.55, 32.2], [-2.38, 6.2, 32.01], [0.96, 6.02, 32.14], [-2.45, 3.66, 30.9], [0.83, 3.79, 30.97], [-2.34, 9.67, 50.72], [-5.62, 9.53, 50.74], [-5.99, 5.07, 49.45], [-3.94, 8.81, 49.46], [-2.42, 7.17, 49.52], [-5.75, 7.34, 49.5], [-5.57, 9.62, 48.13], [-2.31, 9.67, 48.13], [-0.61, 7.9, 47.3], [-3.88, 7.9, 47.3], [-4.65, 6.17, 45.99], [-2.25, 8.8, 45.99], [-3.79, 10.44, 45.98], [-4.88, 3.89, 45.98], [-3.91, 7.92, 44.7], [-0.61, 7.88, 44.7], [-2.29, 9.63, 43.83], [-5.58, 9.66, 43.83], [-6.04, 5.14, 42.54], [-3.95, 8.74, 42.54], [-2.41, 7.1, 42.54], [-5.79, 7.42, 42.54], [-5.58, 9.66, 41.26], [-2.28, 9.62, 41.26], [-0.61, 7.88, 40.39], [-3.91, 7.92, 40.39], [-4.64, 6.16, 39.1], [-2.25, 8.8, 39.1], [-3.79, 10.44, 39.1], [-4.88, 3.89, 39.1], [-3.91, 7.92, 37.81], [-0.61, 7.88, 37.82], [-2.29, 9.63, 36.95], [-5.58, 9.66, 36.94], [-6.03, 5.12, 35.65], [-3.94, 8.73, 35.65], [-2.41, 7.1, 35.66], [-5.79, 7.41, 35.66], [-5.58, 9.63, 34.35], [-2.32, 9.63, 34.33], [-0.64, 7.92, 33.48], [-3.87, 7.84, 33.48], [-4.71, 6.21, 32.12], [-2.27, 8.73, 32.14], [-3.78, 10.36, 32.14], [-4.95, 3.95, 32.08], [-3.92, 7.9, 30.9], [-0.54, 7.97, 30.87]], "relaxed_positions_A": [[-5.49, 8.64, 6.86], [-1.38, 3.27, 7.57], [-5.65, 6.55, 7.59], [-1.11, 5.59, 7.1], [2.27, 5.44, 9.09], [-6.38, 9.32, 9.0], [4.45, 6.24, 9.09], [0.05, 2.34, 9.15], [-1.04, 5.46, 11.02], [-5.4, 6.23, 11.05], [-1.04, 3.13, 11.04], [-5.34, 8.59, 11.03], [0.05, 2.35, 12.94], [0.0, 0.0, 12.96], [-6.43, 9.36, 12.96], [2.27, 5.44, 12.97], [-5.35, 8.56, 14.86], [-1.05, 3.12, 14.88], [-5.38, 6.24, 14.88], [-1.0, 5.47, 14.89], [2.29, 5.47, 16.78], [-6.43, 9.36, 16.8], [0.0, 0.0, 16.8], [0.03, 2.33, 16.81], [-1.02, 5.44, 18.7], [-5.38, 6.24, 18.72], [-1.05, 3.12, 18.72], [-5.34, 8.59, 18.74], [0.05, 2.35, 20.62], [0.0, 0.0, 20.64], [-6.43, 9.36, 20.64], [2.27, 5.44, 20.66], [-5.35, 8.56, 22.54], [-1.05, 3.12, 22.56], [-5.38, 6.24, 22.56], [-1.0, 5.47, 22.58], [2.31, 5.46, 24.46], [-6.43, 9.34, 24.48], [-8.65, 6.26, 24.48], [0.01, 2.35, 24.49], [-1.02, 5.46, 26.35], [1.2, 6.18, 26.41], [-1.09, 3.13, 26.41], [-5.35, 8.55, 26.46], [-0.1, 2.46, 28.4], [4.1, 6.4, 27.93], [1.93, 3.45, 27.9], [2.04, 5.56, 28.55], [1.09, 8.64, 6.86], [-3.47, 9.51, 7.57], [0.93, 6.55, 7.59], [-7.69, 5.59, 7.1], [-4.31, 5.44, 9.09], [0.19, 9.32, 9.0], [-2.12, 6.24, 9.09], [-2.05, 8.58, 9.15], [-3.13, 11.7, 11.02], [1.18, 6.23, 11.05], [-3.14, 9.37, 11.04], [-3.25, 2.36, 11.03], [-2.05, 8.59, 12.94], [-2.09, 6.24, 12.96], [0.15, 9.36, 12.96], [-4.31, 5.44, 12.97], [1.22, 8.56, 14.86], [-3.14, 9.36, 14.88], [1.2, 6.24, 14.88], [-7.58, 5.47, 14.89], [-4.29, 5.47, 16.78], [0.15, 9.36, 16.8], [-2.09, 6.24, 16.8], [-2.06, 8.56, 16.81], [-3.11, 11.68, 18.7], [1.2, 6.24, 18.72], [-3.14, 9.36, 18.72], [-3.24, 2.35, 18.74], [-2.05, 8.59, 20.62], [-2.09, 6.24, 20.64], [0.15, 9.36, 20.64], [-4.31, 5.44, 20.66], [1.22, 8.56, 22.54], [-3.14, 9.36, 22.56], [1.2, 6.24, 22.56], [-7.58, 5.47, 22.58], [-4.31, 5.49, 24.51], [0.11, 9.36, 24.46], [-2.11, 6.25, 24.46], [-2.1, 8.58, 24.51], [-7.58, 5.47, 26.4], [-5.34, 6.19, 26.58], [-3.16, 9.38, 26.45], [1.22, 8.55, 26.41], [-2.11, 8.75, 28.44], [-2.35, 6.44, 27.97], [-4.54, 3.44, 27.95], [-4.34, 5.52, 28.69], [0.46, 1.35, 50.71], [1.67, 7.45, 50.73], [1.29, 2.99, 49.44], [3.34, 6.73, 49.45], [-3.81, 11.33, 49.52], [1.53, 5.25, 49.49], [1.72, 7.53, 48.12], [0.49, 1.35, 48.12], [-6.48, 5.82, 47.29], [3.4, 5.82, 47.29], [2.63, 4.09, 45.99], [-8.12, 6.72, 45.98], [-1.0, 2.12, 45.97], [-6.27, 8.04, 45.97], [3.37, 5.83, 44.69], [-6.49, 5.8, 44.69], [0.51, 1.31, 43.82], [1.7, 7.58, 43.82], [1.24, 3.06, 42.53], [3.33, 6.66, 42.53], [-3.8, 11.25, 42.54], [1.49, 5.33, 42.53], [1.7, 7.58, 41.25], [0.51, 1.31, 41.25], [-6.49, 5.8, 40.38], [3.37, 5.83, 40.38], [2.64, 4.08, 39.09], [-8.12, 6.72, 39.09], [-0.99, 2.12, 39.09], [-6.27, 8.04, 39.09], [3.37, 5.83, 37.81], [-6.49, 5.8, 37.81], [0.51, 1.31, 36.94], [1.7, 7.58, 36.94], [1.26, 3.05, 35.67], [3.33, 6.67, 35.67], [-3.79, 11.27, 35.67], [1.48, 5.33, 35.66], [1.69, 7.56, 34.35], [0.5, 1.33, 34.38], [-6.49, 5.84, 33.52], [3.4, 5.8, 33.57], [2.6, 4.16, 32.25], [-8.12, 6.7, 32.26], [-0.99, 2.08, 32.19], [-6.3, 8.14, 32.19], [3.47, 5.84, 31.01], [-6.57, 5.96, 30.93], [-0.94, 5.51, 50.71], [-4.22, 5.37, 50.73], [-0.1, 7.15, 49.44], [-2.54, 4.65, 49.45], [-1.02, 3.01, 49.52], [-4.35, 3.17, 49.49], [-4.17, 5.45, 48.12], [-0.91, 5.5, 48.12], [0.79, 3.74, 47.29], [-2.48, 3.74, 47.29], [1.24, 8.25, 45.99], [-0.85, 4.64, 45.98], [-2.39, 6.27, 45.97], [1.0, 5.96, 45.97], [-2.51, 3.76, 44.69], [0.79, 3.72, 44.69], [-0.89, 5.46, 43.82], [-4.18, 5.5, 43.82], [-0.15, 7.22, 42.53], [-2.55, 4.58, 42.53], [-1.0, 2.94, 42.54], [-4.39, 3.26, 42.53], [-4.18, 5.5, 41.25], [-0.88, 5.46, 41.25], [0.79, 3.72, 40.38], [-2.51, 3.76, 40.38], [1.24, 8.24, 39.09], [-0.85, 4.64, 39.09], [-2.39, 6.28, 39.09], [1.0, 5.96, 39.09], [-2.51, 3.76, 37.81], [0.79, 3.72, 37.81], [-0.89, 5.46, 36.94], [-4.18, 5.5, 36.94], [-0.15, 7.2, 35.65], [-2.55, 4.59, 35.65], [-1.01, 2.95, 35.66], [-4.39, 3.24, 35.65], [-4.19, 5.46, 34.32], [-0.93, 5.49, 34.33], [0.77, 3.77, 33.56], [-2.51, 3.72, 33.52], [1.19, 8.28, 32.21], [-0.86, 4.54, 32.2], [-2.38, 6.19, 32.04], [0.96, 6.02, 32.18], [-2.46, 3.66, 30.93], [0.83, 3.78, 31.0], [-2.33, 9.67, 50.71], [-5.61, 9.53, 50.73], [-5.98, 5.07, 49.44], [-3.94, 8.81, 49.45], [-2.41, 7.17, 49.52], [-5.74, 7.33, 49.49], [-5.56, 9.61, 48.12], [-2.3, 9.66, 48.12], [-0.6, 7.9, 47.29], [-3.87, 7.9, 47.29], [-4.64, 6.17, 45.99], [-2.24, 8.8, 45.98], [-3.79, 10.43, 45.97], [-4.88, 3.89, 45.97], [-3.9, 7.91, 44.69], [-0.6, 7.88, 44.69], [-2.28, 9.62, 43.82], [-5.58, 9.65, 43.82], [-6.03, 5.14, 42.53], [-3.94, 8.74, 42.53], [-2.4, 7.09, 42.54], [-5.79, 7.41, 42.53], [-5.58, 9.66, 41.25], [-2.28, 9.62, 41.25], [-0.61, 7.88, 40.38], [-3.9, 7.91, 40.38], [-4.64, 6.16, 39.09], [-2.24, 8.8, 39.09], [-3.78, 10.44, 39.09], [-4.88, 3.88, 39.09], [-3.9, 7.91, 37.81], [-0.6, 7.88, 37.81], [-2.28, 9.62, 36.94], [-5.58, 9.65, 36.94], [-6.02, 5.12, 35.64], [-3.93, 8.73, 35.64], [-2.4, 7.1, 35.67], [-5.78, 7.4, 35.66], [-5.57, 9.63, 34.36], [-2.31, 9.63, 34.33], [-0.64, 7.92, 33.5], [-3.86, 7.84, 33.5], [-4.71, 6.21, 32.12], [-2.26, 8.72, 32.15], [-3.78, 10.35, 32.15], [-4.96, 3.95, 32.11], [-3.91, 7.89, 30.92], [-0.54, 7.95, 30.9]], "largest_force_eV_per_A": 0.039}, "run_times": ["structure search with the learned potential PET-MAD and D3 (240 atoms): 463 s on 16 vCPUs (Intel Xeon).", "r²SCAN+rVV10 potentials and edges of a bulk crystal in our DFT code, 2 runs (8 to 16 atoms): 5 s each on 16 vCPUs (AMD EPYC).", "HSE06 band edges of a bulk crystal in our DFT code, 2 runs (8 to 16 atoms): 9 to 21 s each on 16 vCPUs (AMD EPYC, Intel Xeon).", "r²SCAN+rVV10 relaxation of a slab in our DFT code, 3 runs (96 to 240 atoms): 142 to 724 s each on 16 vCPUs (Intel Xeon).", "r²SCAN+rVV10 single point of a slab in our DFT code, 3 runs (96 to 240 atoms): 113 to 358 s each on 16 vCPUs (Intel Xeon)."]}